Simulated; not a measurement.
{"material": "P4₂/nmc HfO₂(101) on I-42d ZnSnSb₂(101)", "family": "junctions of semiconductors and insulators", "design": {"substrate": "ZnSnSb2", "film": "HfO2 P4_2/nmc", "fit": 1}, "method": "One abrupt interface between two stoichiometric slabs in vacuum, at 0 K, with the film strained to the substrate. Indices are on the axes of each space group's standard setting. Each crystal was relaxed beforehand in r²SCAN+rVV10 in VASP. The learned potential PET-MAD ranked its faces and endings, and with D3 chose the arrangement, and but for magnetic metals and some other magnets set the film's thinning and inner displacements and each slab's far face, which DFT holds as they are. r²SCAN+rVV10 in our DFT code (PAW, 480 eV, dipole correction) relaxed up to 6 Å on each side of the interface, and the same atoms of each slab alone, for up to three pairs of endings. The values are those of the pair with the highest work of separation less the cost of its two cuts, which is the potential's less what the bare slabs gain in DFT. Band edges are those of the unstrained bulk crystals in HSE06, plus any spin–orbit shift from r²SCAN in VASP, lined up by the atoms' potentials in each slab's middle, and followed to the interface along any field there.", "check_against_measurements": {"summary": "The valence offsets were compared with published measurements on 103 pairs, whatever face was measured, and the conduction offsets on 40, many of them derived from measured gaps. They were 0.91 and 0.93 eV off (root mean square). Half of the valence offsets were within 0.38 eV, but 19 missed by over 1 eV, and the worst by 3.9 eV. Sorted afterwards, those with a face that is said to be made neutral by a partly filled plane, or with a warning of a field, did no better than predicting no change, and those with a gap of over 6 eV were about 1.2 eV off. The work and the dipole are unchecked. About a fifth of the library was added after this comparison: most of its magnets, ordered alloys and semimetals, every crystal of over 24 atoms, and those with Pr, Nd or a noble gas.", "properties": {"valence offset": {"bar": "missed, with a mean error in a change of 0.92 eV, against a bar of 0.35 and 1.76 for predicting no change", "least_change_taken_as_resolved": "0.95 eV"}, "conduction offset": {"bar": "missed, with a mean error in a change of 0.70 eV, against a bar of 0.35 and 1.42 for predicting no change", "least_change_taken_as_resolved": "0.95 eV"}}}, "known_limit": "Our DFT code often warns that a k-mesh, which is shifted off Γ, lacks the crystal's symmetry. For 107 bulk crystals with that warning, the HSE06 gaps were within 0.1 eV of VASP's. Its effect on the slabs is untested.", "warnings": ["Nothing tests how far the two crystals would react in time, or whether this interface could be grown. Other faces, endings or oxygen contents can give very different values."], "caution": "Some of these results are doubtful; see the notes after them.", "substrate": {"formula": "ZnSnSb2", "space_group": "I-42d", "lattice_lengths_A": [6.287, 6.287, 12.616], "face": "(101)", "cells_in_the_ending": 2, "outer_planes_before_relaxing": "Sb, Zn₂ at 0.7 Å, Sb₂ at 1.3 Å, Sn₂ at 2.1 Å", "on_the_relaxed_bare_face": "each element's outermost atom lies at a depth of 0.0 Å for Sb, 1.0 Å for Zn and 1.8 Å for Sn", "hse06_gap_eV": 0.36, "r2scan_rvv10_gap_without_spin_orbit_coupling_eV": 0.23, "spin_orbit_coupling_included": true, "bare_ionisation_energy_eV": 4.33, "bare_electron_affinity_eV": 3.97}, "film": {"formula": "HfO2", "space_group": "P4_2/nmc", "lattice_lengths_A": [3.564, 3.564, 5.152], "face": "(101)", "cells_in_the_ending": 1, "outer_planes_before_relaxing": "O₂, Hf₂ at 0.9 Å, O₂ at 1.6 Å, O₂ at 3.1 Å", "on_the_relaxed_bare_face": "each element's outermost atom lies at a depth of 0.0 Å for O and 0.8 Å for Hf", "note": "The lattice lengths are the unstrained crystal's, and the bare levels the strained film's.", "hse06_gap_eV": 6.3, "r2scan_rvv10_gap_without_spin_orbit_coupling_eV": 5.16, "spin_orbit_coupling_included": true, "bare_ionisation_energy_eV": 8.38, "bare_electron_affinity_eV": 2.08}, "fit": "4 cells of HfO₂(101) on 2 of ZnSnSb₂(101), with [10-1] along [010], in 88.6 Å² and 232 atoms; the film is strained by +0.4% and −1.1% in the plane and +1.0% along its normal", "values": {"valence_offset_eV": -4.27, "conduction_offset_eV": 1.67, "work_of_separation_J_per_m2": 0.61, "shortest_distance_across_A": 2.04, "interface_dipole_eV": -0.22, "alignment": "straddling (type I), with the lower conduction edge in ZnSnSb₂ and the higher valence edge in ZnSnSb₂"}, "standard_errors": {}, "definitions": {"valence_offset_eV": "The film's valence edge less the substrate's.", "conduction_offset_eV": "The film's conduction edge less the substrate's.", "work_of_separation_J_per_m2": "The energy to part the interface into two relaxed slabs, with the film still strained.", "shortest_distance_across_A": "The shortest distance between an atom of the substrate and one of the film.", "interface_dipole_eV": "How far joining raises the film's levels against the substrate's, from where a common vacuum level puts them."}, "search": ["the learned potential PET-MAD, with D3's dispersion, relaxed 32 placings of 2 pairs of endings, and has a work of separation of 0.65 J/m² for this one", "ZnSnSb₂(101) is made neutral by a partly filled outer plane, and ends, before relaxing and in 2 cells of its face, in Sb, Zn₂ at 0.7 Å, Sb₂ at 1.3 Å, Sn₂ at 2.1 Å", "HfO₂ ends, before relaxing and in one cell of its face, in O₂, Hf₂ at 0.9 Å, O₂ at 1.6 Å, O₂ at 3.1 Å"], "other_endings": ["in the same DFT with ZnSnSb₂ ending in Zn, Sb at 0.7 Å, Zn at 1.4 Å, Sb₂ at 2.0 Å, which ranks 0.15 J/m² behind: valence offset −3.88 eV, conduction offset +2.07 eV, dipole −0.01 eV and work of separation 0.40 J/m², with a bare ionisation energy of 4.51 eV for ZnSnSb₂ and O–Zn nearest across (its joined cell's furthest atom, of Zn, moved 0.84 Å; less sure, for a rearranged bare slab)"], "bonding": "shortest distance across 2.04 Å (O–Zn, the film's atom first); contacts within 1.17 times their covalent radii and 0.7 Å of both atoms' shortest: O–Zn 2.3 per nm² at 2.04–2.14 Å, O–Sb 1.1 per nm² at 2.09 Å, Hf–Sb 2.3 per nm² at 3.07–3.16 Å", "structure": {"cell_A": [[6.287, 0.0, 0.0], [0.0, 14.096, 0.0], [0.0, 0.0, 56.0]], "symbols": "Sb Zn Zn Sb Sb Sn Sn Sb Sb Sn Sn Sb Sb Zn Zn Sb Sb Zn Zn Sb Sb Sn Sn Sb Sb Sn Sn Sb Sb Zn Zn Sb Sb Zn Zn Sb Sb Sn Sn Sb Sb Sn Sn Sb Sb Zn Zn Sb Sb Zn Zn Sb Sb Sn Sn Sb Sb Sn Sn Sb Sb Zn Zn Sb O O Hf Hf O O O O Hf Hf O O O O Hf Hf O O O O Hf Hf O O O O Hf Hf O O O O Hf Hf O O O O Hf Hf O O O O Hf Hf O O O O Hf Hf O O O O Hf Hf O O O O Hf Hf O O O O Hf Hf O O O O Hf Hf O O O O Hf Hf O O O O Hf Hf O O O O Hf Hf O O O O Hf Hf O O O O Hf Hf O O O O Hf Hf O O O O Hf Hf O O O O Hf Hf O O O O Hf Hf O O O O Hf Hf O O O O Hf Hf O O O O Hf Hf O O O O Hf Hf O O O O Hf Hf O O O O Hf Hf O O", "substrate_atoms": 64, "positions_from_the_learned_potential_A": [[2.22, 11.42, 6.57], [2.81, 13.87, 7.57], [5.15, 6.59, 7.86], [1.62, 2.17, 7.45], [4.32, 9.41, 7.58], [3.35, 4.48, 8.31], [0.14, 11.22, 8.5], [4.81, 13.47, 9.2], [1.27, 6.34, 9.16], [0.15, 1.6, 9.81], [3.01, 8.5, 9.94], [4.67, 3.66, 10.72], [1.59, 10.73, 10.85], [6.25, 5.64, 11.33], [3.23, 12.78, 11.24], [1.74, 0.75, 12.0], [4.88, 7.8, 12.0], [3.14, 2.86, 12.7], [0.0, 9.91, 12.7], [1.57, 4.9, 13.25], [4.72, 11.95, 13.25], [3.14, 7.08, 14.11], [0.0, 0.04, 14.11], [4.55, 2.15, 14.81], [1.4, 9.2, 14.81], [0.0, 4.26, 15.51], [3.14, 11.31, 15.51], [4.72, 6.45, 16.37], [1.57, 13.5, 16.37], [0.0, 8.49, 16.92], [3.14, 1.44, 16.92], [1.74, 3.55, 17.62], [4.88, 10.6, 17.62], [3.14, 5.66, 18.33], [0.0, 12.71, 18.33], [1.57, 7.7, 18.88], [4.72, 0.65, 18.88], [3.14, 9.89, 19.73], [0.0, 2.84, 19.73], [4.55, 4.95, 20.44], [1.4, 12.0, 20.44], [0.0, 7.07, 21.14], [3.14, 0.02, 21.14], [4.72, 9.25, 21.99], [1.57, 2.21, 21.99], [0.0, 11.29, 22.55], [3.14, 4.24, 22.55], [1.69, 6.33, 23.29], [4.84, 13.36, 23.29], [3.13, 8.45, 23.9], [0.01, 1.32, 23.96], [1.64, 10.52, 24.41], [4.74, 3.42, 24.45], [3.26, 12.54, 25.52], [6.14, 5.69, 25.39], [4.61, 7.97, 25.99], [1.39, 0.6, 26.09], [0.58, 9.51, 26.79], [2.84, 3.02, 26.49], [5.03, 11.55, 27.63], [1.55, 5.33, 27.57], [6.12, 13.95, 28.09], [2.7, 7.85, 27.82], [4.43, 1.97, 28.48], [2.81, 6.87, 49.43], [5.63, 5.12, 49.25], [1.67, 5.12, 48.5], [4.71, 6.88, 48.6], [0.76, 6.88, 47.93], [3.52, 5.11, 47.66], [4.93, 6.88, 46.52], [1.4, 5.12, 46.26], [3.7, 5.12, 45.62], [0.51, 6.88, 45.66], [2.83, 6.88, 45.03], [5.57, 5.12, 44.75], [0.72, 6.88, 43.57], [3.43, 5.12, 43.28], [5.73, 5.12, 42.69], [2.58, 6.88, 42.67], [4.88, 6.88, 42.09], [1.3, 5.12, 41.79], [2.76, 6.88, 40.61], [5.47, 5.12, 40.32], [1.48, 5.12, 39.73], [4.62, 6.88, 39.71], [0.63, 6.88, 39.13], [3.34, 5.12, 38.83], [4.79, 6.88, 37.65], [1.21, 5.12, 37.36], [3.51, 5.12, 36.77], [0.37, 6.88, 36.75], [2.66, 6.88, 36.17], [5.37, 5.12, 35.87], [0.54, 6.83, 34.64], [3.35, 5.11, 34.35], [5.64, 5.13, 33.82], [2.42, 6.84, 33.83], [4.71, 6.93, 33.12], [1.29, 5.04, 32.86], [2.52, 7.03, 31.77], [5.47, 5.23, 31.56], [1.36, 5.23, 30.8], [4.44, 6.94, 30.99], [0.37, 6.96, 30.2], [3.37, 5.17, 30.19], [2.81, 10.4, 49.43], [5.63, 8.64, 49.25], [1.67, 8.65, 48.5], [4.71, 10.4, 48.6], [0.76, 10.4, 47.93], [3.52, 8.64, 47.66], [4.93, 10.4, 46.52], [1.4, 8.64, 46.26], [3.7, 8.64, 45.62], [0.51, 10.41, 45.66], [2.83, 10.41, 45.03], [5.57, 8.64, 44.75], [0.72, 10.4, 43.57], [3.43, 8.65, 43.28], [5.73, 8.64, 42.69], [2.58, 10.41, 42.67], [4.88, 10.4, 42.09], [1.3, 8.65, 41.79], [2.76, 10.4, 40.61], [5.47, 8.65, 40.32], [1.48, 8.64, 39.73], [4.62, 10.41, 39.71], [0.63, 10.4, 39.13], [3.34, 8.65, 38.83], [4.79, 10.4, 37.65], [1.21, 8.65, 37.36], [3.51, 8.64, 36.77], [0.37, 10.41, 36.75], [2.66, 10.4, 36.17], [5.37, 8.65, 35.87], [0.55, 10.42, 34.7], [3.21, 8.61, 34.4], [5.53, 8.71, 33.83], [2.42, 10.39, 33.75], [4.6, 10.42, 33.41], [1.06, 8.75, 32.88], [2.66, 10.29, 31.63], [5.2, 8.81, 31.36], [1.29, 8.69, 30.85], [4.39, 10.5, 30.48], [0.48, 10.42, 30.07], [3.12, 8.45, 29.68], [2.81, 13.92, 49.43], [5.63, 12.17, 49.25], [1.67, 12.17, 48.5], [4.71, 13.93, 48.6], [0.76, 13.93, 47.93], [3.52, 12.16, 47.66], [4.93, 13.93, 46.52], [1.4, 12.17, 46.26], [3.7, 12.17, 45.62], [0.51, 13.93, 45.66], [2.83, 13.93, 45.03], [5.57, 12.16, 44.75], [0.72, 13.93, 43.57], [3.43, 12.17, 43.28], [5.73, 12.17, 42.69], [2.58, 13.93, 42.67], [4.88, 13.93, 42.09], [1.3, 12.17, 41.79], [2.76, 13.93, 40.61], [5.47, 12.17, 40.32], [1.48, 12.17, 39.73], [4.62, 13.93, 39.71], [0.63, 13.93, 39.13], [3.34, 12.17, 38.83], [4.79, 13.93, 37.65], [1.21, 12.17, 37.36], [3.51, 12.17, 36.77], [0.37, 13.93, 36.75], [2.66, 13.93, 36.17], [5.37, 12.17, 35.87], [0.49, 13.92, 34.67], [3.22, 12.2, 34.4], [5.55, 12.12, 33.83], [2.36, 13.93, 33.87], [4.7, 13.89, 33.1], [1.13, 12.07, 32.88], [2.45, 13.98, 31.83], [5.27, 12.06, 31.41], [1.28, 12.13, 30.85], [4.29, 13.85, 30.96], [0.44, 13.86, 30.05], [3.13, 12.24, 30.02], [2.81, 3.35, 49.43], [5.63, 1.59, 49.25], [1.67, 1.6, 48.5], [4.71, 3.35, 48.6], [0.76, 3.36, 47.93], [3.52, 1.59, 47.66], [4.93, 3.35, 46.52], [1.4, 1.6, 46.26], [3.7, 1.6, 45.62], [0.51, 3.36, 45.66], [2.83, 3.36, 45.03], [5.57, 1.59, 44.75], [0.72, 3.35, 43.57], [3.43, 1.6, 43.28], [5.73, 1.59, 42.69], [2.58, 3.36, 42.67], [4.88, 3.35, 42.09], [1.3, 1.6, 41.79], [2.76, 3.35, 40.61], [5.47, 1.6, 40.32], [1.48, 1.59, 39.73], [4.62, 3.36, 39.71], [0.63, 3.35, 39.13], [3.34, 1.6, 38.83], [4.79, 3.35, 37.65], [1.21, 1.6, 37.36], [3.51, 1.59, 36.77], [0.37, 3.36, 36.75], [2.66, 3.35, 36.17], [5.37, 1.6, 35.87], [0.56, 3.42, 34.68], [3.3, 1.58, 34.35], [5.51, 1.57, 33.82], [2.41, 3.35, 33.75], [4.78, 3.37, 33.14], [1.07, 1.65, 32.95], [2.72, 3.04, 31.69], [5.3, 1.54, 31.34], [1.27, 1.58, 30.92], [4.6, 3.52, 30.96], [0.5, 3.41, 30.36], [3.03, 1.09, 29.72]], "relaxed_positions_A": [[2.22, 11.42, 6.57], [2.81, 13.87, 7.57], [5.15, 6.59, 7.86], [1.62, 2.17, 7.45], [4.32, 9.41, 7.58], [3.35, 4.48, 8.31], [0.14, 11.22, 8.5], [4.81, 13.47, 9.2], [1.27, 6.34, 9.16], [0.15, 1.6, 9.81], [3.01, 8.5, 9.94], [4.67, 3.66, 10.72], [1.59, 10.73, 10.85], [6.25, 5.64, 11.33], [3.23, 12.78, 11.24], [1.74, 0.75, 12.0], [4.88, 7.8, 12.0], [3.14, 2.86, 12.7], [0.0, 9.91, 12.7], [1.57, 4.9, 13.25], [4.72, 11.95, 13.25], [3.14, 7.08, 14.11], [0.0, 0.04, 14.11], [4.55, 2.15, 14.81], [1.4, 9.2, 14.81], [0.0, 4.26, 15.51], [3.14, 11.31, 15.51], [4.72, 6.45, 16.37], [1.57, 13.5, 16.37], [0.0, 8.49, 16.92], [3.14, 1.44, 16.92], [1.74, 3.55, 17.62], [4.88, 10.6, 17.62], [3.14, 5.66, 18.33], [0.0, 12.71, 18.33], [1.57, 7.7, 18.88], [4.72, 0.65, 18.88], [3.14, 9.89, 19.73], [0.0, 2.84, 19.73], [4.55, 4.95, 20.44], [1.4, 12.0, 20.44], [0.0, 7.07, 21.14], [3.14, 0.02, 21.14], [4.72, 9.25, 21.99], [1.57, 2.21, 21.99], [0.0, 11.29, 22.55], [3.14, 4.24, 22.55], [1.69, 6.34, 23.31], [4.85, 13.36, 23.29], [3.15, 8.47, 23.91], [0.02, 1.31, 23.94], [1.62, 10.51, 24.44], [4.74, 3.41, 24.46], [3.26, 12.53, 25.51], [6.11, 5.7, 25.38], [4.62, 7.99, 26.03], [1.39, 0.59, 26.11], [0.62, 9.49, 26.85], [2.8, 3.04, 26.47], [5.04, 11.55, 27.64], [1.5, 5.32, 27.6], [6.07, 13.96, 28.06], [2.7, 7.81, 27.82], [4.41, 1.99, 28.46], [2.82, 6.87, 49.42], [5.64, 5.12, 49.24], [1.68, 5.12, 48.49], [4.72, 6.88, 48.58], [0.76, 6.88, 47.91], [3.52, 5.11, 47.65], [4.94, 6.88, 46.51], [1.41, 5.12, 46.25], [3.7, 5.12, 45.6], [0.52, 6.88, 45.64], [2.83, 6.88, 45.02], [5.57, 5.12, 44.74], [0.73, 6.88, 43.56], [3.44, 5.12, 43.26], [5.74, 5.12, 42.68], [2.59, 6.88, 42.66], [4.88, 6.88, 42.08], [1.31, 5.12, 41.78], [2.77, 6.88, 40.6], [5.47, 5.12, 40.3], [1.49, 5.12, 39.72], [4.62, 6.88, 39.7], [0.63, 6.88, 39.12], [3.34, 5.12, 38.82], [4.8, 6.88, 37.64], [1.22, 5.12, 37.34], [3.52, 5.12, 36.76], [0.37, 6.88, 36.74], [2.67, 6.88, 36.16], [5.38, 5.12, 35.86], [0.56, 6.83, 34.64], [3.33, 5.11, 34.37], [5.67, 5.14, 33.79], [2.43, 6.84, 33.81], [4.71, 6.92, 33.15], [1.3, 5.04, 32.84], [2.54, 7.02, 31.75], [5.49, 5.24, 31.56], [1.37, 5.24, 30.75], [4.46, 6.96, 30.98], [0.36, 7.0, 30.23], [3.38, 5.16, 30.21], [2.82, 10.4, 49.42], [5.64, 8.64, 49.24], [1.68, 8.65, 48.49], [4.72, 10.4, 48.58], [0.76, 10.4, 47.91], [3.52, 8.64, 47.65], [4.94, 10.4, 46.51], [1.41, 8.64, 46.25], [3.7, 8.64, 45.6], [0.52, 10.4, 45.64], [2.83, 10.41, 45.02], [5.57, 8.64, 44.74], [0.73, 10.4, 43.56], [3.44, 8.65, 43.26], [5.74, 8.64, 42.68], [2.59, 10.41, 42.66], [4.88, 10.4, 42.08], [1.31, 8.65, 41.78], [2.77, 10.4, 40.6], [5.47, 8.65, 40.3], [1.49, 8.64, 39.72], [4.62, 10.41, 39.7], [0.63, 10.4, 39.12], [3.34, 8.65, 38.82], [4.8, 10.4, 37.64], [1.22, 8.65, 37.34], [3.52, 8.64, 36.76], [0.37, 10.41, 36.74], [2.67, 10.4, 36.16], [5.38, 8.65, 35.86], [0.56, 10.42, 34.69], [3.2, 8.6, 34.4], [5.54, 8.71, 33.79], [2.43, 10.39, 33.73], [4.59, 10.43, 33.46], [1.07, 8.75, 32.87], [2.67, 10.31, 31.63], [5.16, 8.83, 31.45], [1.36, 8.7, 30.83], [4.41, 10.5, 30.45], [0.46, 10.42, 30.11], [3.16, 8.46, 29.71], [2.82, 13.92, 49.42], [5.64, 12.17, 49.24], [1.68, 12.17, 48.49], [4.72, 13.93, 48.58], [0.76, 13.93, 47.91], [3.52, 12.16, 47.65], [4.94, 13.92, 46.51], [1.41, 12.17, 46.25], [3.7, 12.17, 45.6], [0.52, 13.93, 45.64], [2.83, 13.93, 45.02], [5.57, 12.16, 44.74], [0.73, 13.92, 43.56], [3.44, 12.17, 43.26], [5.74, 12.17, 42.68], [2.59, 13.93, 42.66], [4.88, 13.93, 42.08], [1.31, 12.17, 41.78], [2.77, 13.92, 40.6], [5.47, 12.17, 40.3], [1.49, 12.17, 39.72], [4.62, 13.93, 39.7], [0.63, 13.93, 39.12], [3.34, 12.17, 38.82], [4.8, 13.92, 37.64], [1.22, 12.17, 37.34], [3.52, 12.17, 36.76], [0.37, 13.93, 36.74], [2.67, 13.93, 36.16], [5.38, 12.17, 35.86], [0.51, 13.92, 34.67], [3.2, 12.2, 34.42], [5.56, 12.13, 33.8], [2.37, 13.93, 33.85], [4.69, 13.88, 33.13], [1.13, 12.08, 32.87], [2.48, 13.97, 31.81], [5.24, 12.05, 31.45], [1.3, 12.14, 30.84], [4.31, 13.85, 30.93], [0.41, 13.86, 30.11], [3.13, 12.23, 30.01], [2.82, 3.35, 49.42], [5.64, 1.59, 49.24], [1.68, 1.6, 48.49], [4.72, 3.35, 48.58], [0.76, 3.36, 47.91], [3.52, 1.59, 47.65], [4.94, 3.35, 46.51], [1.41, 1.6, 46.25], [3.7, 1.6, 45.6], [0.52, 3.36, 45.64], [2.83, 3.36, 45.02], [5.57, 1.59, 44.74], [0.73, 3.35, 43.56], [3.44, 1.6, 43.26], [5.74, 1.59, 42.68], [2.59, 3.36, 42.66], [4.88, 3.35, 42.08], [1.31, 1.6, 41.78], [2.77, 3.35, 40.6], [5.47, 1.6, 40.3], [1.49, 1.59, 39.72], [4.62, 3.36, 39.7], [0.63, 3.35, 39.12], [3.34, 1.6, 38.82], [4.8, 3.35, 37.64], [1.22, 1.6, 37.34], [3.52, 1.59, 36.76], [0.37, 3.36, 36.74], [2.67, 3.35, 36.16], [5.38, 1.6, 35.86], [0.58, 3.42, 34.68], [3.29, 1.59, 34.36], [5.51, 1.57, 33.78], [2.43, 3.36, 33.72], [4.77, 3.39, 33.17], [1.08, 1.63, 32.94], [2.74, 3.02, 31.69], [5.27, 1.55, 31.41], [1.29, 1.57, 30.91], [4.61, 3.53, 30.96], [0.51, 3.4, 30.4], [3.02, 1.08, 29.72]], "largest_force_eV_per_A": 0.058}, "notes_on_the_results": {"warnings": ["ZnSnSb₂'s bare levels, and so the dipole, are those of its partly filled plane, and may be far from a real surface's. So may the line-up, where the crystals hardly bond.", "r²SCAN all but closes ZnSnSb₂'s gap, so its edges are less sure.", "Alone, the slab of ZnSnSb₂ has rearranged, moving an atom of Zn by 1.5 Å. Its bare levels are that slab's, and the work is measured against it."]}, "run_times": ["structure search with the learned potential PET-MAD and D3 (232 atoms): 981 s on 16 vCPUs (AMD EPYC).", "r²SCAN+rVV10 potentials and edges of a bulk crystal in our DFT code, 2 runs (6 to 8 atoms): 4 to 10 s each on 16 vCPUs (AMD EPYC).", "HSE06 band edges of a bulk crystal in our DFT code, 2 runs (6 to 8 atoms): 7 to 34 s each on 16 vCPUs (AMD EPYC, Intel Xeon).", "r²SCAN+rVV10 relaxation of a slab in our DFT code, 6 runs (64 to 232 atoms): 90 to 4,846 s each on 16 vCPUs (AMD EPYC, Intel Xeon).", "r²SCAN+rVV10 single point of a slab in our DFT code, 5 runs (64 to 232 atoms): 49 to 1,313 s each on 16 vCPUs (AMD EPYC, Intel Xeon)."]}